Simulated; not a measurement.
{"formula": "SrLaAg2Ge2", "space_group": "P-3m1", "property": "plasma frequency and Fermi velocity", "method": {"name": "r²SCAN", "program": "The DFT code and BoltzTraP2 26.3.1", "known_error": "In our tests on 28 metals, its plasma frequencies missed the measured ones by 13% in the median and were mostly too high, most of all in the magnets Fe and FeSn, at 1.7 and 2.6 times the measured."}, "notes": ["BoltzTraP2 interpolated the bands from 1170 irreducible k-points. The sums over the Fermi surface are at 300 K, without spin–orbit coupling. The plasma frequency is Drude's, unscreened. All electrons are taken to have one mean free path λ, which isn't calculated. Correlations that make electrons heavier are left out."], "values": {"plasma_frequency_eV": 2.95, "rms_fermi_velocity_1e5_m_per_s": 4.21, "resistivity_times_mean_free_path_1e-16_ohm_m2": 25.9, "lowest_plasma_frequency_eV": 1.27, "highest_plasma_frequency_eV": 3.5, "resistivity_times_mean_free_path_along_best_axis_1e-16_ohm_m2": 18.5, "resistivity_times_mean_free_path_along_worst_axis_1e-16_ohm_m2": 130}, "structure": {"cell": {"a": 4.497, "c": 8.563}, "sites": [["Sr", "1a", 0, 0, 0], ["La", "1b", 0, 0, 0.5], ["Ag", "2d", "1/3", "2/3", 0.251], ["Ge", "2d", "1/3", "2/3", 0.7314]], "relaxed_in": "r²SCAN", "starting_structure": "a guess, made by putting other elements into another crystal's structure, and relaxing or resizing it with learned potentials"}, "ground_state": {"method": "r²SCAN", "program": "dft", "energy_above_hull_meV_per_atom": 8, "magnetic_order": "none"}, "notes_on_the_results": {"notes": ["The plasma frequency is 3.50 eV in the ab plane and 1.27 along c, with a root mean square of 2.95. On their own k-mesh, these sums have 0.47 states per eV and atom at the Fermi level.", "The resistivity times λ is 18.5 × 10⁻¹⁶ Ω m² in the ab plane and 130 along c, with a harmonic mean of 25.9."]}, "run_times": {"this_property": ["r²SCAN single point with band energies, 2 runs (6 atoms, 375 k-points): 15 s (bands at 69 k-points) and 26 s (bands at 192 k-points) on 4 vCPUs (AMD EPYC).", "r²SCAN single point with band energies, 5 runs (6 atoms, 375 k-points): from 7 s (bands at 320 k-points) to 16 s (bands at 1,170 k-points) on 16 vCPUs (AMD EPYC), summing to 54 s.", "BoltzTraP2, band interpolation and Boltzmann transport, 4 runs (6 atoms, 5 bands): from 6 s (69 irreducible k-points) to 11 s (1,170 irreducible k-points) on 4 vCPUs (AMD EPYC), summing to 29 s.", "Together these used 19 vCPU-minutes."]}}